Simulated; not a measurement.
{"formula": "Ti4CrCo10Ge5", "space_group": "R-3m", "property": "plasma frequency and Fermi velocity", "method": {"name": "r²SCAN", "program": "The DFT code and BoltzTraP2 26.3.1", "known_error": "In our tests on 28 metals, its plasma frequencies missed the measured ones by 13% in the median and were mostly too high, most of all in the magnets Fe and FeSn, at 1.7 and 2.6 times the measured."}, "notes": ["BoltzTraP2 interpolated the bands from 702 irreducible k-points. The sums over the Fermi surface are at 300 K, without spin–orbit coupling. The plasma frequency is Drude's, unscreened. All electrons are taken to have one mean free path λ, which isn't calculated. Correlations that make electrons heavier are left out.", "These are the figures of the magnetic order that is given, and can change much with that order.", "The remaining notes are on the crystal's structure and ground state.", "r²SCAN can give a metal moments that are too large, or that the real one lacks, and can choose the wrong order."], "values": {"plasma_frequency_eV": 2.04, "rms_fermi_velocity_1e5_m_per_s": 2.74, "resistivity_times_mean_free_path_1e-16_ohm_m2": 35.9, "lowest_plasma_frequency_eV": 1.4, "highest_plasma_frequency_eV": 2.29, "resistivity_times_mean_free_path_along_best_axis_1e-16_ohm_m2": 29.1, "resistivity_times_mean_free_path_along_worst_axis_1e-16_ohm_m2": 66.9, "spin_polarisation_of_current_percent": 100}, "structure": {"cell": {"a": 4.089, "c": 50.053}, "sites": [["Ti", "6c", 0, 0, 0.2002], ["Ti", "6c", 0, 0, 0.3993], ["Cr", "3a", 0, 0, 0], ["Co", "6c", 0, 0, 0.0498], ["Co", "6c", 0, 0, 0.1499], ["Co", "6c", 0, 0, 0.2504], ["Co", "6c", 0, 0, 0.3501], ["Co", "6c", 0, 0, 0.4498], ["Ge", "3b", 0, 0, 0.5], ["Ge", "6c", 0, 0, 0.0995], ["Ge", "6c", 0, 0, 0.301]], "relaxed_in": "r²SCAN", "starting_structure": "a guess, made by putting other elements into another crystal's structure, and relaxing or resizing it with learned potentials"}, "ground_state": {"method": "r²SCAN", "program": "dft", "energy_above_hull_meV_per_atom": 0, "magnetic_order": "ferromagnetic"}, "notes_on_the_results": {"notes": ["The plasma frequency is 2.29 eV in the ab plane and 1.40 along c, with a root mean square of 2.04.", "The resistivity times λ is 29.1 × 10⁻¹⁶ Ω m² in the ab plane and 66.9 along c, with a harmonic mean of 35.9.", "The mean plasma frequency is 2.04 eV for the majority spin and 0.00 eV for the minority spin, which add in squares. In these sums the two spins have 0.25 and 0.00 states per eV and atom. With one relaxation time, the current's spin polarisation is 100%, in favour of the majority spin."]}, "run_times": {"this_property": ["r²SCAN single point with band energies, 9 runs (20 atoms, 1,024 k-points, spin-polarised): from 47 s (bands at 40 k-points) to 2.7 min (bands at 320 k-points) on 16 vCPUs (AMD EPYC), summing to 15 min.", "BoltzTraP2, band interpolation and Boltzmann transport, 4 runs (20 atoms): from 4 s (14 bands, 40 irreducible k-points) to 7 s (15 bands, 702 irreducible k-points) on 4 vCPUs (AMD EPYC), summing to 22 s.", "Together these used 4.1 vCPU-hours."]}}